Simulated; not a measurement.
{"formula": "Ba5BiAs2", "space_group": "I4/mcm", "property": "band gap", "method": {"name": "HSE06, without phonons or spin–orbit coupling", "program": "dft", "known_error": "We have no test on such magnets, and in our tests on 44 magnetic insulators of 3d metals HSE06 missed the measured gap by 0.7 eV on average."}, "notes": ["The least direct gap is taken within one spin.", "Spin–orbit coupling, which is left out, may narrow or close this gap.", "In our tests on 266 insulators with bismuth, it took 0.45 eV off the gap in the median, and up to 1.7.", "HSE06's band edges were sought on its k-mesh, at points where the ground state's bands lie at or near their edges, and where its own levels pointed to a narrower gap. So a place that symmetry doesn't fix is usually taken from those bands, and is only rough.", "HSE06 with spin–orbit coupling isn't set up here for magnets.", "Coordinates of k are in the reciprocal axes of the conventional cell.", "The remaining notes are on the crystal's structure and ground state.", "r²SCAN+rVV10 can give a metal moments that are too large, or that the real one lacks, and can choose the wrong order."], "caution": "The crystal's structure or ground state is in some doubt; see the notes after the results.", "structure": {"cell": {"a": 9.038, "c": 15.481}, "sites": [["Ba", "4c", 0, 0, 0], ["Ba", "16l", 0.152, 0.652, 0.1338], ["Bi", "4a", 0, 0, 0.25], ["As", "8h", 0.3443, 0.8443, 0]], "relaxed_in": "r²SCAN+rVV10", "starting_structure": "a guess, made by putting other elements into another crystal's structure, and relaxing or resizing it with learned potentials"}, "values": {"band_gap_eV": 0.13, "gap_type": "indirect", "valence_top_at": "near k = (0.53, 0, 0)", "conduction_bottom_at": "near k = (0.42, 0.42, 0)", "least_direct_gap_eV": 0.31, "least_direct_gap_at": "near k = (0.4, 0.4, 0)", "band_gap_with_spin_orbit_eV": null}, "ground_state": {"method": "r²SCAN+rVV10", "program": "dft", "energy_above_hull_meV_per_atom": 0, "band_gap_eV": 0.0, "band_gap_with_spin_orbit_eV": 0.0, "magnetic_order": "ferromagnetic", "kind_of_order_is_decided_in_this_method": false}, "notes_on_the_results": {"notes": ["Both edges belong to the majority spin.", "The remaining notes are on the crystal's structure and ground state.", "The magnetic order is undecided, since a rougher run with opposed spins, which are slight within the atomic spheres, ended near or below parallel spins and wasn't followed up.", "The ground state's bands, in r²SCAN+rVV10, touch or overlap only slightly, and that functional can close a real gap."]}, "run_times": {"this_property": ["HSE06 single point with band energies, 3 runs (16 atoms, 3×3×3 k-mesh, spin-polarised): from 87 s (bands at 7 k-points) to 1.8 min (bands at 10 k-points) on 16 vCPUs (AMD EPYC), summing to 4.9 min."]}}